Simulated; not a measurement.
{"reaction": "TaF5 + (CH3)2NNH2 → Ta(CH3N(CH3)NH)F4 + HF", "what": "Protolysis in the gas: the CH3N(CH3)NH of (CH3)2NNH2 takes the place of F on Ta, and that leaves with its H.", "about": "One reaction of two uncharged molecules in the gas. The first is a precursor for atomic layer or chemical vapour deposition, a fragment of one or the product of its earlier exchanges, and the other a co-reactant, etchant, by-product or radical that it may meet. Such reactions run where doses overlap, and are only analogues of those on a surface. The reaction was listed by rule, so the same pair may react faster in another way, and its molecules may never have been made. Each is taken as a monomer, though some, such as BH3 and many of Al's, dimerise. Formulas show which atoms are joined, and no multiple bonds.", "method": {"program": "PySCF 2.15.1, in Gaussian basis sets with density fitting. Elements beyond Kr have scalar-relativistic core potentials, and lighter ones no relativity.", "search": "The learned potential OrbMol-v2 searched each molecule's shapes, conformers and spins. It sought the path from random guesses with the bonds half made, and by drawing the free molecules together, and followed each saddle down on both sides. Isomers of one complex are taken to interconvert freely.", "structures": "The lowest few forms of each molecule and the lowest path's saddles were relaxed in ωB97X-D3(BJ), in def2-TZVP with def2-SVP on C and H. So were that path's intermediates, and the reactants' complex and the deepest one where the potential binds them by over 34 kJ/mol, in one whole spin. That functional also gave the harmonic vibrations (by finite differences), the dipoles, the Mayer bond orders and the Hirshfeld charges, whose free atoms are spherical, spin-restricted Hartree–Fock ones.", "energies": "Single points on those structures in def2-TZVPD, with no counterpoise correction. ωB97M-V is the main method, and each molecule has the spin that is lowest in it. Open shells are unrestricted, and so is a singlet saddle, pair's complex or molecule with a partly filled d shell, where ωB97X-D3(BJ) finds that lower. Those states were tested for stability only in that functional, from which the others start. The d⁰ molecules of Cr, Ru and Os were tested too, unless a doubt says otherwise, but are taken as open shells only where all four functionals prefer that by 8 kJ/mol or more, since exact exchange favours it. Other singlet molecules are restricted and untested. r²SCAN has no exact exchange, and usually puts barriers too low. Spin–orbit coupling is left out, but for the levels of free O, OH and halogen atoms, which are from separate first-order PBE0 runs in our DFT code.", "CCSD(T)": "On restricted Hartree–Fock orbitals with a frozen core, in def2-TZVPP, plus MP2's change on going to def2-QZVPP. It isn't extrapolated to a complete basis. Transition metals' outer s and p shells, and the d shells of Ga to Br and In to I, are correlated in these valence bases with no counterpoise correction, which overbinds their saddles and complexes (by up to 26 kJ/mol, or 39%, in a few tests in MP2).", "thermal_terms": "Ideal gases at 1 bar, of rigid rotors with unscaled harmonic vibrations, each in one conformer. The entropy of modes under about 100 cm⁻¹ is damped by Grimme's formula. All the methods share these terms.", "rates": "Transition-state theory from the free reactants over each saddle, with Eckart's tunnelling. That is in series with their meeting, as hard spheres 5 Å across, and with the products' parting, by detailed balance with such a meeting (or for a single product, with its falling apart at kT/h). They're forward rates, in the limit of high pressure, with any complex in a steady state. An error of 10 kJ/mol changes one eightfold at 300 °C. The shared entropies' error can be tenfold too, and isn't in the spread."}, "known_errors": ["Against measurements on small molecules, ωB97M-V missed three of our five marks. Its reaction enthalpies are off by 7 kJ/mol on average (8%) in 27 cases with no transition metal, which passed, and by 20 (24%) in 14 with one, which missed. Its 16 rates of abstraction are off threefold on average, which passed. Its 12 other rates are off twentyfold, and their changes between like cases by 106%, which missed. The worst are its only two of transition metals: Ti(NMe2)4 with NH3 is ten million times too slow, for no known reason, and Fe(CO)4 with H2, which changes spin, 20,000 times too fast. Its 20 activation energies are off by 7 kJ/mol (42%), which missed. In that order CCSD(T), which lacks that Ti case, is off by 6%, 16%, elevenfold, eightfold and 21%. Four more cases have no calculated rate. Nearly all the rates are of silanes and germanes, and none is of Mo, W, Ru, Rh or Ir, nor of an exchange between centres, a silylation, an addition to an oxo or a transfer of O.", "In 47 random cases with a rate, most of them small, a separate search from other random starts gave one over ten times higher in 1 (2%), by 300,000 times, and over ten times lower in 2.", "DFT refines only the potential's lowest saddle for a stage, unless that fails. "], "molecules": {"TaF5": {"spin": "singlet", "reacting_bonds": ["Ta–F 1.85 Å, order 1.07"], "charges_e": ["Ta +1.04"], "dipole_D": 0.01, "symmetry_number": 6}, "(CH3)2NNH2": {"spin": "singlet", "reacting_bonds": ["H–N 1.01 Å, order 0.99"], "dipole_D": 1.7, "symmetry_number": 1}, "Ta(CH3N(CH3)NH)F4": {"spin": "singlet", "reacting_bonds": ["Ta–N 1.95 Å, order 1.04; summed over that group's 2 donor atoms, 1.46"], "charges_e": ["Ta +0.86"], "dipole_D": 6.47, "symmetry_number": 1}, "HF": {"spin": "singlet", "reacting_bonds": ["H–F 0.93 Å, order 0.97"], "dipole_D": 1.9, "symmetry_number": 1}}, "reaction_enthalpy_at_298_K_kJ_mol": {"ωB97M-V": 16.3, "PW6B95-D3(BJ)": 11.9, "PBE0-D3(BJ)": 14.3, "r²SCAN-D4": 25.4, "CCSD(T)": 4.2, "range": "21.2 kJ/mol, 147% of their mean size", "signs": "agree"}, "of_which_zero_point_kJ_mol": -9.3, "reaction_entropy_at_298_K_J_mol_K": -18.6, "ωB97M-V_reaction_free_energy_at_1_bar_kJ_mol": {"100 °C": 23.5, "200 °C": 25.5, "300 °C": 27.3, "400 °C": 29.0}, "paths": [{"whole_spin": "singlet", "tries": 128, "path": "The lowest found. A lower one may exist.", "stages": [{"saddle_between": "the reactants' complex and the products' complex, by descents on the potential, whose saddle is like this one", "imaginary_mode_cm-1": "545i", "enthalpy_over_the_free_reactants_at_298_K_kJ_mol": {"ωB97M-V": -2.6, "PW6B95-D3(BJ)": -2.4, "PBE0-D3(BJ)": -4.7, "r²SCAN-D4": -10.2, "CCSD(T)": -8.3, "range": "7.8 kJ/mol, of values near zero", "signs": "agree"}, "of_which_zero_point_kJ_mol": -4.5, "entropy_at_298_K_J_mol_K": -184.8, "parting": ["Ta–F 2.23 Å, order 0.41", "H–N 1.33 Å, order 0.35"], "forming": ["Ta–N 2.15 Å, order 0.70; summed over that group's 2 donor atoms, 1.14", "H–F 1.11 Å, order 0.55"], "charge_on_the_first_reactants_atoms_e": -0.32, "structure_Å": "Ta 0.00 0.00 0.00; F 1.60 0.33 -0.89; F 0.64 -1.48 0.96; F -0.61 1.90 -1.00; F -0.59 -1.15 -1.40; F 0.42 1.27 1.35; C -2.13 0.61 2.50; H -3.22 0.72 2.62; H -1.66 1.60 2.40; H -1.69 0.11 3.38; N -1.83 -0.19 1.31; C -2.44 -1.52 1.35; H -2.04 -2.05 2.23; H -3.53 -1.45 1.43; H -2.16 -2.09 0.45; N -2.09 0.50 0.09; H -2.76 0.01 -0.50; H -1.51 1.58 -0.43"}], "lowest_complexes_found": [{"what": "the reactants' complex", "enthalpy_over_the_free_reactants_at_298_K_kJ_mol": {"ωB97M-V": -143.6, "PW6B95-D3(BJ)": -136.0, "PBE0-D3(BJ)": -130.1, "r²SCAN-D4": -137.1, "range": "13.5 kJ/mol, 10% of their mean size", "signs": "agree"}, "entropy_at_298_K_J_mol_K": -184.3, "parting": ["Ta–F 1.90 Å, order 0.95", "H–N 1.02 Å, order 0.97"], "forming": ["Ta–N 2.34 Å, order 0.45; summed over that group's 2 donor atoms, 0.48", "H–F 2.24 Å, order 0.00"], "charge_on_the_first_reactants_atoms_e": -0.28}]}], "rates": {"°C": [100, 200, 300, 400], "log10_rate_constant_cm3_per_molecule_and_s": {"ωB97M-V": [-15.7, -15.6, -15.5, -15.4], "PW6B95-D3(BJ)": [-15.8, -15.6, -15.5, -15.4], "PBE0-D3(BJ)": [-15.4, -15.4, -15.3, -15.3], "r²SCAN-D4": [-14.7, -14.8, -14.8, -14.8], "CCSD(T)": [-14.9, -15.0, -15.0, -15.0], "range": [1.1, 0.8, 0.7, 0.6]}, "ωB97M-V_log10_chance_per_collision": [-6.2, -6.2, -6.1, -6.0], "ωB97M-V_limited_at_300_°C_by": "a saddle", "ωB97M-V_tunnelling_factor_at_the_highest_saddle": [1.0, 1.0, 1.0, 1.0]}, "doubts": ["Some of these results are doubtful; see the notes after them."], "notes_on_the_results": {"doubts": ["At 100 °C and 1 bar a complex's free energy in ωB97M-V is 75 kJ/mol under both the free reactants' and the products'. So once collisions have cooled it the pair can be held there, and the products may come far more slowly than this rate, which counts only free reactants."]}, "run_times": ["search over shapes, conformers and spins, with the learned potential OrbMol-v2, 4 runs (2 to 16 atoms): 12 to 67 s each on 4 vCPUs (AMD EPYC, Intel Xeon).", "ωB97X-D3(BJ) relaxations and vibrations, and single points in four functionals, in PySCF, 2 runs (6 to 16 atoms): 149 to 1,483 s each on 8 vCPUs (AMD EPYC, Intel Xeon).", "ωB97X-D3(BJ) relaxations and vibrations, and single points in four functionals, in PySCF, 2 runs (2 to 12 atoms): 10 to 291 s each on 4 vCPUs (AMD EPYC).", "search for a reaction's path, with the learned potential OrbMol-v2, 2 runs (18 atoms): 318 to 320 s each on 16 vCPUs (Intel Xeon).", "ωB97X-D3(BJ) saddle search and vibrations, and single points in four functionals, in PySCF (18 atoms): 1,094 s on 16 vCPUs (Intel Xeon).", "ωB97X-D3(BJ) relaxation of a complex, its vibrations, and single points in four functionals, in PySCF (18 atoms): 1,257 s on 16 vCPUs (AMD EPYC).", "CCSD(T) in a triple-zeta basis, and MP2 in that and a quadruple-zeta one, in PySCF, 2 runs (16 to 18 atoms): 3,809 to 3,876 s each on 32 vCPUs (AMD EPYC).", "CCSD(T) in a triple-zeta basis, and MP2 in that and a quadruple-zeta one, in PySCF, 2 runs (6 to 12 atoms): 357 to 641 s each on 8 vCPUs (AMD EPYC).", "CCSD(T) in a triple-zeta basis, and MP2 in that and a quadruple-zeta one, in PySCF (2 atoms): 4 s on 4 vCPUs (AMD EPYC)."]}